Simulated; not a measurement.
{"subject": "Diffusion of the Cu interstitial along the (101)[010] symmetric tilt boundary of CuAl2 (θ phase)", "series": ["Interstitials diffusing along the (101)[010] symmetric tilt boundary of CuAl2 (θ phase), in which the moving element changes", "Diffusion of the Cu interstitial along grain boundaries of CuAl2 (θ phase), in which the boundary changes"], "method": "Plane-wave PAW r²SCAN, at a cutoff of 450 eV, with no spin–orbit coupling, zero-point energy, tunnelling or entropy. The periodic cell has 168 sites and one defect, 9.8 Å from its images. Its size is fixed, as are the atoms at its second boundary, 13.3 Å away. The perfect crystal's cell has 96 sites, and meshes that are about as dense. A learned potential proposed the defect's forms and the hops between them, some of several atoms at once, within about 4.5 Å of the boundary. An optimiser of ours then relaxed on r²SCAN's forces the forms that might be lowest, and the forms and saddles of the lowest routes, aiming at 0.03 eV/Å, on 4 k-points and with a Gaussian smearing of 0.25 eV. Those runs had no spin. Each relaxed hop was traced from end to end, in steps that move no atom by more than about 1 Å, so a short one may have no points but its ends and its top. No frequencies were calculated. Each energy is a single point on 23 k-points, with a search for lower electronic states, extrapolated from a smearing of 0.15 eV. There the program solves a few k-points and interpolates to the rest, and the search's trials take a coarser mesh. The other methods are such single points on r²SCAN's deciding structures, on 23 k-points, scaled to their own volume of CuAl2: PBEsol (360 eV, lengths × 1.0011) and RPBE (360 eV, lengths × 1.0199). Lengths, charges and moments are r²SCAN's. A route is a chain of hops that carries the defect on without end, at least partly along the named direction, and its migration barrier is its highest point over that defect's lowest form. Forms with Cu on the other element's site, beside an extra atom of that, were sought too, and a barrier counts from one if it's lowest. Hops to them weren't sought systematically, though any that turned up count, and that atom wasn't followed away. The clean boundary has the crystal's composition, and a strongly bound defect may mean that a real one doesn't. Each migration barrier counts from the lowest state in its own cell, so where the boundary binds the mover it can have a higher one than the crystal and still carry more.", "known_errors": "In random cases without a gap, a second search, twice as hard and on another potential, changed the easiest direction's value by 0.03 eV on average (2% of the mean value), and by over 0.1 eV in 4 of 32, and the other direction's by 0.02 eV on average (1% of the mean value), and by over 0.1 eV in 3 of 32. In tests, mostly of metals' grain boundaries, a new search in a cell of about twice the area changed the easiest direction's value by 0.15 eV on average (8% of the mean value), and by over 0.1 eV in 7 of 12, and the other direction's by 0.13 eV on average (6% of the mean value), and by over 0.1 eV in 3 of 11. One ordered boundary or interface at 0 K isn't a real one, which is more disordered and has many routes.", "lab_check": "Too few measurements could be compared to pass or fail our migration barriers in conducting compounds. The mean error of r²SCAN was 1.56 eV for 3 loosely measured activation energies of guests in films of TiN (205% of their size, with all of ours too high). Such measurements disagree widely, and a film may have open gaps between its grains.", "clean_boundary": {"method": "r²SCAN", "crystal": "θ phase", "disorientation_deg": 77.37, "energy_J_m2": 0.232, "excess_volume_A": 0.16, "work_of_separation_J_m2": 2.21, "roomiest_hole_radius_A": 1.97, "roomiest_hole_radius_in_the_bulk_A": 1.85, "repeat_in_coincidence_cells": 1, "found_by": "A search of 2,770 trials on interatomic potentials, ranked by the learned PET-MAD, varied the grains' slide, the boundary's number of atoms and its repeat, at the crystal's composition. r²SCAN relaxed the lowest candidates, and this is the lowest of those that ended soundly, or the simplest that ties with it. Another form lies within 3% of its energy."}, "in_the_perfect_crystal": [{"defect": "the Cu interstitial", "searched": {"PET-MAD": {"starts": 88, "forms": 2, "paths": 54}, "r²SCAN": {"forms": 2, "paths": 1}}, "forms": [{"form": "A", "atoms_between_sites": ["Cu"], "Cu_atom_farthest_off_a_site": {"neighbours_A": {"Al": [2.25, 2.27, 2.27, 2.5, 2.5], "Cu": [2.56, 2.56, 2.56, 2.57]}, "next_atom_beyond_those_A": 3.54, "Voronoi_volume_A3": 11.9, "from_the_nearest_Cu_site_A": 2.59, "Bader_charge_e": -2.01}, "host_atoms_well_off_their_sites": 1, "over_the_lowest_form_eV": {"r²SCAN": 0.0}}, {"form": "B", "atoms_between_sites": ["Al", "Al", "Cu", "Cu"], "Cu_atom_farthest_off_a_site": {"neighbours_A": {"Al": [2.26, 2.27, 2.29, 2.5, 2.58], "Cu": [2.49, 2.5, 2.54, 2.64]}, "next_atom_beyond_those_A": 3.76, "Voronoi_volume_A3": 12.2, "from_the_nearest_Cu_site_A": 2.44}, "host_atoms_well_off_their_sites": 2, "over_the_lowest_form_eV": {"r²SCAN": 1.67}}], "main_hops": [{"hop": 1, "between_forms": ["A", "A"], "atoms_that_move_A": [["Cu", 2.97]], "Cu_at_the_top": {"neighbours_A": {"Al": [2.22, 2.27, 2.32, 2.37, 2.8], "Cu": [2.56, 2.72]}, "next_atom_beyond_those_A": 2.92, "Voronoi_volume_A3": 13.4}, "top_over_its_two_ends_eV": {"r²SCAN": [0.74, 0.74]}, "top_over_the_lowest_form_eV": {"r²SCAN": 0.74}}], "lowest_route_in_any_direction": {"hops_in_a_repeat": 2, "repeat_A": 4.8, "highest_hop": 1, "migration_barrier_eV": {"r²SCAN": 0.74, "PBEsol": 0.68, "RPBE": 0.6}}}], "at_the_boundary": [{"defect": "the Cu interstitial", "searched": {"PET-MAD": {"starts": 227, "forms": 24, "paths": 1257}, "r²SCAN": {"forms": 7, "paths": 2, "further_tops_looked_at": 17}}, "forms": [{"form": "A", "atoms_between_sites": ["Al", "Cu"], "Cu_atom_farthest_off_a_site": {"height_A": 1.33, "neighbours_A": {"Al": [2.35, 2.41, 2.5, 2.53, 2.77, 2.81, 2.88, 3.0], "Cu": [2.49, 2.76, 2.93]}, "next_atom_beyond_those_A": 3.41, "Voronoi_volume_A3": 13.6, "from_the_nearest_Cu_site_A": 2.4}, "host_atoms_well_off_their_sites": 2, "over_the_lowest_form_eV": {"r²SCAN": 0.0}}, {"form": "B", "atoms_between_sites": ["Al", "Cu"], "Cu_atom_farthest_off_a_site": {"height_A": 1.32, "neighbours_A": {"Al": [2.35, 2.41, 2.51, 2.51, 2.8, 2.81, 2.83, 2.96], "Cu": [2.51, 2.72, 2.97]}, "next_atom_beyond_those_A": 3.44, "Voronoi_volume_A3": 13.5, "from_the_nearest_Cu_site_A": 2.43}, "host_atoms_well_off_their_sites": 2, "over_the_lowest_form_eV": {"r²SCAN": 0.0}}, {"form": "C", "atoms_between_sites": ["Al", "Al", "Cu"], "Cu_atom_farthest_off_a_site": {"height_A": 0.0, "neighbours_A": {"Al": [2.39, 2.4, 2.45, 2.45, 2.8, 2.81, 2.84], "Cu": [2.51, 2.53, 2.76, 2.78]}, "next_atom_beyond_those_A": 3.92, "Voronoi_volume_A3": 13.0, "from_the_nearest_Cu_site_A": 2.41}, "host_atoms_well_off_their_sites": 1, "over_the_lowest_form_eV": {"r²SCAN": 0.01}}, {"form": "D", "atoms_between_sites": ["Al", "Al", "Cu"], "Cu_atom_farthest_off_a_site": {"height_A": 0.0, "neighbours_A": {"Al": [2.42, 2.42, 2.42, 2.45, 2.85, 2.87, 2.92, 2.93], "Cu": [2.61, 2.61, 2.78]}, "next_atom_beyond_those_A": 3.34, "Voronoi_volume_A3": 13.6, "from_the_nearest_Cu_site_A": 2.65}, "host_atoms_well_off_their_sites": 2, "over_the_lowest_form_eV": {"r²SCAN": 0.14}}, {"form": "E", "atoms_between_sites": ["Al", "Cu"], "Cu_atom_farthest_off_a_site": {"height_A": 0.01, "neighbours_A": {"Al": [2.33, 2.33, 2.36, 2.48, 2.62], "Cu": [2.51, 2.52]}, "next_atom_beyond_those_A": 2.91, "Voronoi_volume_A3": 12.8, "from_the_nearest_Cu_site_A": 2.56}, "host_atoms_well_off_their_sites": 2, "over_the_lowest_form_eV": {"r²SCAN": 0.21}}], "main_hops": [{"hop": 1, "between_forms": ["A", "E"], "atoms_that_move_A": [["Cu", 2.55], ["Al", 1.5], ["Al", 1.01]], "Cu_at_the_top": {"height_A": 0.63, "neighbours_A": {"Al": [2.33, 2.37, 2.42, 2.51, 2.73, 2.8], "Cu": [2.57, 2.61]}, "next_atom_beyond_those_A": 3.14, "Voronoi_volume_A3": 14.3}, "top_over_its_two_ends_eV": {"r²SCAN": [0.53, 0.31]}, "top_over_the_lowest_form_eV": {"r²SCAN": 0.53}}, {"hop": 2, "between_forms": ["E", "A"], "atoms_that_move_A": [["Cu", 3.26], ["Al", 1.22], ["Al", 1.0]], "Cu_at_the_top": {"height_A": 0.5, "neighbours_A": {"Al": [2.26, 2.37, 2.49, 2.69], "Cu": [2.31, 2.42, 2.54, 2.77]}, "next_atom_beyond_those_A": 3.14, "Voronoi_volume_A3": 13.5}, "top_over_its_two_ends_eV": {"r²SCAN": [0.76, 0.97]}, "top_over_the_lowest_form_eV": {"r²SCAN": 0.97}}], "lowest_route_along_[010]": {"hops_in_a_repeat": 2, "repeat_A": {"[010]": 3.0, "[-101]": 3.84}, "highest_hop": 2, "migration_barrier_eV": {"r²SCAN": 0.97, "PBEsol": 0.92, "RPBE": 0.82}}, "lowest_route_along_[-101]": {"hops_in_a_repeat": 2, "repeat_A": {"[010]": 3.0, "[-101]": 3.84}, "highest_hop": 2, "migration_barrier_eV": {"r²SCAN": 0.97, "PBEsol": 0.92, "RPBE": 0.82}}}], "result": {"in the perfect crystal": {"migration_barrier_eV": {"r²SCAN": 0.74, "PBEsol": 0.68, "RPBE": 0.6}}, "along [010]": {"migration_barrier_eV": {"r²SCAN": 0.97, "PBEsol": 0.92, "RPBE": 0.82}}, "along [-101]": {"migration_barrier_eV": {"r²SCAN": 0.97, "PBEsol": 0.92, "RPBE": 0.82}}, "segregation_energy_eV_negative_if_bound": {"r²SCAN": -0.85, "PBEsol": -0.79, "RPBE": -0.74}, "easiest_top_over_the_lowest_state_in_the_perfect_crystal_eV": {"r²SCAN": 0.13, "PBEsol": 0.13, "RPBE": 0.08}, "easiest_direction_less_the_perfect_crystal_eV": {"r²SCAN": 0.23, "PBEsol": 0.24, "RPBE": 0.22}, "agreement": "The methods agree on the sign. In r²SCAN, PBEsol and RPBE the migration barrier is higher along the boundary. They span 0.02 eV, or 8% of the largest.", "with_the_segregation_energy_counted": {"about": "That difference plus the segregation energy is the change in the activation energy of the flux that this defect carries, while it's dilute and in equilibrium with the perfect crystal. A strongly bound one soon fills its sites, and then gains less. Another defect may carry more.", "easiest_direction_less_the_perfect_crystal_eV": {"r²SCAN": -0.62, "PBEsol": -0.55, "RPBE": -0.52}, "agreement": "The methods agree on the sign. In r²SCAN, PBEsol and RPBE that flux has a lower activation energy along the boundary. They span 0.10 eV, or 16% of the largest."}, "log10_rates": {"about": "The common logarithm of (kT/h) exp(−E/kT), per second, with that migration barrier as E. The prefactor is assumed, and entropies and correlation are left out, so it may be off by a few powers of ten. It's for a defect that is already there.", "at_100_C": {"easiest direction": {"r²SCAN": -0.2, "PBEsol": 0.5, "RPBE": 1.8, "spread": 2.0}, "perfect crystal": {"r²SCAN": 2.9, "PBEsol": 3.7, "RPBE": 4.8, "spread": 1.9}}, "at_400_C": {"easiest direction": {"r²SCAN": 5.9, "PBEsol": 6.3, "RPBE": 7.0, "spread": 1.1}, "perfect crystal": {"r²SCAN": 7.6, "PBEsol": 8.1, "RPBE": 8.7, "spread": 1.1}}}}, "structures": {"of": "the Cu interstitial, at the boundary, relaxed in r²SCAN", "cell_A": [[9.0021, -3.8423, 0.0], [6.0014, 7.6847, 0.0], [0.0, 0.0, 26.5595]], "boundary_at_z_A": 13.28, "symbols": "Al Al Al Al Al Al Al Al Al Al Al Al Al Al Al Al Cu Cu Cu Cu Cu Cu Cu Cu Cu Cu Cu Cu Al Al Al Al Al Al Al Al Al Al Al Al Al Al Al Al Al Al Al Al Al Al Al Al Al Al Al Al Al Al Al Al Al Al Al Al Al Al Al Al Al Al Al Al Al Al Al Al Al Al Al Al Al Al Al Al Al Al Al Al Al Al Al Al Al Al Al Al Al Al Al Al Al Al Al Al Al Al Al Al Al Al Al Al Al Al Al Al Al Al Al Al Al Al Al Al Cu Cu Cu Cu Cu Cu Cu Cu Cu Cu Cu Cu Cu Cu Cu Cu Cu Cu Cu Cu Cu Cu Cu Cu Cu Cu Cu Cu Cu Cu Cu Cu Cu Cu Cu Cu Cu Cu Cu Cu Cu Cu Cu Cu Cu", "lowest_form_A": [[1.08, 3.94, 0.0], [-2.0, 4.81, 0.0], [-0.94, 2.45, 1.57], [-0.94, 2.45, 24.99], [7.08, 3.94, 0.0], [4.01, 4.81, 0.0], [5.07, 2.45, 1.57], [5.07, 2.45, 24.99], [4.08, 7.78, 0.0], [1.0, 8.65, 0.0], [2.07, 6.29, 1.57], [2.07, 6.29, 24.99], [10.08, 7.78, 0.0], [7.01, 8.65, 0.0], [8.07, 6.29, 1.57], [8.07, 6.29, 24.99], [0.04, 6.2, 0.0], [-0.03, 0.06, 1.96], [-0.03, 0.06, 24.6], [6.04, 6.2, 0.0], [5.97, 0.06, 1.96], [5.97, 0.06, 24.6], [3.04, 10.04, 0.0], [2.97, 3.9, 1.96], [2.97, 3.9, 24.6], [9.04, 10.04, 0.0], [8.97, 3.9, 1.96], [8.97, 3.9, 24.6], [-0.9, 5.43, 2.36], [0.97, 3.92, 3.49], [-2.04, 3.08, 4.16], [-0.95, 5.43, 5.35], [2.06, 4.57, 6.02], [-2.07, 3.07, 7.14], [0.97, 2.25, 7.9], [2.1, 4.6, 9.04], [-1.02, 3.72, 9.57], [0.94, 2.26, 10.86], [1.27, 5.45, 11.56], [-0.86, 3.75, 14.28], [1.91, 3.05, 13.27], [1.21, 5.41, 15.01], [0.95, 2.25, 15.7], [-0.99, 3.74, 16.93], [2.08, 4.59, 17.52], [0.97, 2.24, 18.67], [-2.06, 3.07, 19.4], [2.06, 4.57, 20.54], [-0.95, 5.43, 21.22], [-2.04, 3.08, 22.4], [0.96, 3.92, 23.07], [-0.9, 5.43, 24.2], [5.1, 5.43, 2.36], [6.97, 3.93, 3.5], [3.96, 3.09, 4.17], [5.06, 5.43, 5.36], [8.06, 4.59, 6.03], [3.98, 3.1, 7.24], [6.98, 2.24, 7.9], [8.06, 4.59, 9.11], [5.1, 3.75, 9.77], [6.95, 2.22, 10.93], [6.96, 5.23, 11.74], [5.02, 3.68, 13.3], [8.24, 2.62, 13.27], [6.96, 5.23, 14.83], [6.93, 2.26, 15.64], [5.07, 3.75, 16.8], [8.05, 4.59, 17.47], [6.97, 2.25, 18.67], [3.97, 3.09, 19.34], [8.05, 4.59, 20.53], [5.05, 5.43, 21.21], [3.96, 3.08, 22.39], [6.97, 3.92, 23.07], [5.1, 5.43, 24.2], [2.1, 9.27, 2.37], [3.97, 7.76, 3.5], [0.96, 6.93, 4.16], [2.04, 9.27, 5.34], [5.06, 8.41, 6.02], [0.97, 6.93, 7.2], [4.0, 6.09, 7.9], [5.05, 8.42, 9.08], [2.07, 7.59, 9.75], [3.98, 6.11, 10.9], [4.0, 9.14, 11.65], [1.97, 7.61, 13.31], [5.04, 6.78, 13.28], [3.89, 8.99, 14.93], [3.97, 6.1, 15.66], [2.05, 7.58, 16.82], [5.06, 8.42, 17.49], [3.98, 6.09, 18.67], [0.97, 6.93, 19.36], [5.06, 8.41, 20.54], [2.04, 9.27, 21.22], [0.96, 6.93, 22.4], [3.96, 7.76, 23.07], [2.1, 9.27, 24.2], [8.1, 9.27, 2.36], [9.97, 7.77, 3.5], [6.96, 6.93, 4.17], [8.06, 9.28, 5.36], [11.04, 8.44, 6.03], [6.97, 6.94, 7.24], [9.96, 6.08, 7.88], [11.05, 8.44, 9.07], [8.07, 7.6, 9.77], [9.92, 6.08, 10.92], [9.96, 9.08, 11.75], [7.94, 7.61, 13.29], [11.06, 6.67, 13.29], [9.95, 9.07, 14.82], [9.91, 6.07, 15.66], [8.06, 7.59, 16.79], [11.05, 8.44, 17.5], [9.96, 6.08, 18.68], [6.97, 6.93, 19.33], [11.04, 8.44, 20.53], [8.05, 9.27, 21.21], [6.96, 6.93, 22.39], [9.96, 7.77, 23.07], [8.1, 9.27, 24.2], [0.0, 1.59, 3.8], [0.01, 3.08, 5.68], [0.02, 4.6, 7.53], [0.03, 6.09, 9.43], [0.05, 7.64, 11.32], [-0.05, 1.56, 13.29], [0.03, 7.63, 15.25], [0.02, 6.1, 17.14], [0.01, 4.59, 19.02], [0.0, 3.08, 20.88], [0.0, 1.59, 22.76], [6.0, 1.59, 3.81], [6.01, 3.09, 5.69], [6.03, 4.59, 7.57], [6.04, 6.09, 9.47], [6.08, 7.66, 11.33], [6.1, 1.38, 13.28], [6.07, 7.65, 15.25], [6.03, 6.08, 17.1], [6.02, 4.59, 19.0], [6.01, 3.09, 20.88], [6.0, 1.59, 22.75], [3.01, 5.43, 3.8], [3.01, 6.92, 5.68], [3.01, 8.42, 7.54], [2.98, 9.91, 9.41], [2.96, 11.45, 11.26], [3.08, 5.35, 13.29], [2.95, 11.45, 15.33], [3.0, 9.91, 17.16], [3.01, 8.42, 19.02], [3.01, 6.92, 20.88], [3.0, 5.43, 22.76], [9.0, 5.44, 3.81], [9.0, 6.94, 5.69], [9.01, 8.44, 7.58], [9.02, 9.94, 9.47], [9.15, 11.47, 11.33], [8.98, 5.32, 13.29], [9.11, 11.46, 15.24], [9.02, 9.94, 17.1], [9.01, 8.44, 18.99], [9.0, 6.93, 20.87], [9.0, 5.43, 22.76], [-0.65, 3.9, 11.94]], "top_of_the_easiest_route_A": [[1.08, 3.94, 0.0], [-2.0, 4.81, 0.0], [-0.94, 2.45, 1.57], [-0.94, 2.45, 24.99], [7.08, 3.94, 0.0], [4.01, 4.81, 0.0], [5.07, 2.45, 1.57], [5.07, 2.45, 24.99], [4.08, 7.78, 0.0], [1.0, 8.65, 0.0], [2.07, 6.29, 1.57], [2.07, 6.29, 24.99], [10.08, 7.78, 0.0], [7.01, 8.65, 0.0], [8.07, 6.29, 1.57], [8.07, 6.29, 24.99], [0.04, 6.2, 0.0], [-0.03, 0.06, 1.96], [-0.03, 0.06, 24.6], [6.04, 6.2, 0.0], [5.97, 0.06, 1.96], [5.97, 0.06, 24.6], [3.04, 10.04, 0.0], [2.97, 3.9, 1.96], [2.97, 3.9, 24.6], [9.04, 10.04, 0.0], [8.97, 3.9, 1.96], [8.97, 3.9, 24.6], [-0.91, 5.43, 2.36], [0.95, 3.92, 3.5], [-2.06, 3.08, 4.17], [-0.97, 5.44, 5.36], [2.02, 4.58, 6.03], [-2.07, 3.09, 7.22], [0.92, 2.26, 7.89], [2.01, 4.6, 9.08], [-1.04, 3.74, 9.8], [0.87, 2.27, 10.94], [0.94, 5.21, 11.72], [-0.44, 3.99, 14.37], [2.07, 2.88, 13.32], [1.41, 5.64, 15.02], [1.0, 2.2, 15.74], [-0.93, 3.72, 16.94], [2.13, 4.6, 17.53], [1.0, 2.24, 18.68], [-2.03, 3.08, 19.38], [2.08, 4.58, 20.54], [-0.93, 5.43, 21.22], [-2.02, 3.09, 22.4], [0.98, 3.93, 23.07], [-0.89, 5.43, 24.2], [5.09, 5.44, 2.36], [6.96, 3.92, 3.49], [3.94, 3.08, 4.17], [5.03, 5.43, 5.35], [8.03, 4.59, 6.02], [3.93, 3.09, 7.21], [6.95, 2.25, 7.89], [8.02, 4.57, 9.1], [5.03, 3.75, 9.75], [6.88, 2.26, 10.94], [6.95, 5.23, 11.7], [5.0, 3.72, 13.28], [8.09, 2.84, 13.33], [6.97, 5.23, 14.88], [6.95, 2.27, 15.7], [5.1, 3.77, 16.83], [8.1, 4.61, 17.51], [7.01, 2.25, 18.67], [4.0, 3.09, 19.35], [8.08, 4.59, 20.54], [5.07, 5.43, 21.21], [3.98, 3.09, 22.39], [6.98, 3.93, 23.07], [5.11, 5.43, 24.2], [2.09, 9.28, 2.37], [3.96, 7.76, 3.49], [0.94, 6.92, 4.16], [2.02, 9.27, 5.34], [5.02, 8.43, 6.03], [0.92, 6.92, 7.21], [3.94, 6.08, 7.89], [5.04, 8.42, 9.05], [2.01, 7.56, 9.73], [3.92, 6.07, 10.89], [3.81, 8.81, 11.54], [1.94, 7.61, 13.21], [5.06, 6.71, 13.27], [3.92, 9.04, 14.8], [4.03, 6.12, 15.69], [2.1, 7.62, 16.83], [5.08, 8.43, 17.47], [4.02, 6.1, 18.68], [1.0, 6.94, 19.36], [5.08, 8.42, 20.53], [2.06, 9.27, 21.21], [0.98, 6.93, 22.39], [3.97, 7.77, 23.07], [2.11, 9.27, 24.2], [8.09, 9.28, 2.36], [9.95, 7.76, 3.49], [6.94, 6.93, 4.17], [8.02, 9.28, 5.35], [11.02, 8.43, 6.03], [6.92, 6.93, 7.21], [9.91, 6.07, 7.87], [11.0, 8.46, 8.99], [8.0, 7.61, 9.73], [9.84, 6.06, 10.84], [9.91, 9.16, 11.66], [7.92, 7.6, 13.29], [10.78, 6.91, 13.23], [10.04, 9.12, 14.88], [9.99, 6.11, 15.65], [8.12, 7.57, 16.8], [11.1, 8.43, 17.47], [10.02, 6.1, 18.67], [7.01, 6.94, 19.34], [11.07, 8.43, 20.54], [8.07, 9.27, 21.21], [6.98, 6.93, 22.39], [9.98, 7.77, 23.07], [8.11, 9.27, 24.2], [-0.02, 1.59, 3.81], [-0.03, 3.09, 5.69], [-0.04, 4.59, 7.58], [-0.03, 6.07, 9.47], [0.02, 7.6, 11.33], [0.0, 1.53, 13.3], [0.05, 7.7, 15.29], [0.06, 6.11, 17.14], [0.05, 4.6, 19.02], [0.03, 3.08, 20.88], [0.01, 1.59, 22.76], [5.99, 1.59, 3.81], [5.98, 3.09, 5.68], [5.98, 4.59, 7.55], [5.99, 6.07, 9.44], [6.06, 7.62, 11.31], [6.06, 1.46, 13.25], [6.09, 7.63, 15.25], [6.07, 6.1, 17.13], [6.05, 4.59, 19.01], [6.03, 3.08, 20.88], [6.01, 1.59, 22.76], [2.98, 5.43, 3.8], [2.98, 6.92, 5.68], [2.96, 8.42, 7.54], [2.96, 9.91, 9.4], [2.79, 11.53, 11.14], [3.05, 5.33, 13.24], [3.1, 11.46, 15.21], [3.06, 9.93, 17.1], [3.05, 8.44, 19.01], [3.03, 6.93, 20.88], [3.02, 5.43, 22.76], [8.98, 5.43, 3.8], [8.97, 6.93, 5.68], [8.96, 8.44, 7.55], [8.95, 9.96, 9.43], [9.02, 11.48, 11.31], [8.96, 5.32, 13.28], [9.15, 11.49, 15.26], [9.07, 9.94, 17.12], [9.05, 8.44, 19.0], [9.03, 6.93, 20.88], [9.02, 5.43, 22.76], [-1.77, 3.09, 12.78]]}, "run_times": ["search for forms and paths on the learned potential PET-MAD (169 atoms): 5,564 s on 16 vCPUs (AMD EPYC).", "r²SCAN relaxations of forms, paths and saddles in the DFT code, 15 runs (97 to 169 atoms): 71 to 972 s each on 8 vCPUs (AMD EPYC, Intel Xeon).", "search for forms and paths on the learned potential PET-MAD, 7 runs (97 to 169 atoms): 2 to 1,369 s each on 8 vCPUs (AMD EPYC, Intel Xeon).", "r²SCAN single point, with a search for lower electronic states, in the DFT code, 8 runs (168 to 169 atoms): 26 to 33 s each on one H200.", "PBEsol stresses of the perfect crystal, for its lattice, in the DFT code (6 atoms): 51 s on 16 vCPUs (AMD EPYC).", "PBEsol single point, with a search for lower electronic states, in the DFT code, 4 runs (168 to 169 atoms): 16 to 17 s each on one H200.", "RPBE stresses of the perfect crystal, for its lattice, in the DFT code (6 atoms): 49 s on 16 vCPUs (AMD EPYC).", "RPBE single point, with a search for lower electronic states, in the DFT code, 4 runs (168 to 169 atoms): 16 to 19 s each on one H200.", "r²SCAN single point, with a search for lower electronic states, in the DFT code, 4 runs (96 to 97 atoms): 247 to 395 s each on 8 vCPUs (AMD EPYC).", "PBEsol single point, with a search for lower electronic states, in the DFT code, 3 runs (96 to 97 atoms): 120 to 153 s each on 8 vCPUs (AMD EPYC, Intel Xeon).", "RPBE single point, with a search for lower electronic states, in the DFT code, 3 runs (96 to 97 atoms): 129 to 206 s each on 8 vCPUs (AMD EPYC, Intel Xeon)."]}